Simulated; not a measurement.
{"formula": "LaCmV2O8", "space_group": "I-4m2", "property": "magnetic ordering temperature, exchange couplings and magnons", "method": {"name": "r²SCAN fit to collinear orders' energies, with a classical Monte Carlo", "program": "The DFT code and UppASD 6.0.2", "known_error": "Our tests had too few crystals with such spins to give its error."}, "notes": ["These values belong to the calculated collinear order, which may well not be the real one, and another order would have others.", "The couplings are from the energies of collinear orders, with the relaxed crystal held. 6 runs were made, in cells of up to 24 atoms. The k-meshes have 30 to 36 points.", "The Curie–Weiss temperature is much rougher than an ordering temperature, and can have the wrong sign where couplings compete.", "With the same couplings, quantum spins S would have mean-field and Curie–Weiss temperatures (S + 1)/S times as large as these classical ones.", "The remaining notes are on the crystal's structure and ground state.", "Nearly all the compounds of Cm from which the hull is built are copies of like elements' compounds, so a missing competing phase is likelier than usual.", "The gap in r²SCAN is typically 20 to 30% too narrow, by our tests.", "With spin–orbit coupling a gap in r²SCAN is usually too narrow, so it needn't be nearer the real one than the gap without.", "r²SCAN can choose the wrong magnetic order, or give one to a crystal that really has none."], "caution": "Some of these results are doubtful; see the notes after them.", "values": {"curie_temperature_K": null}, "structure": {"cell": {"a": 7.382, "c": 6.481}, "sites": [["La", "2a", 0, 0, 0], ["Cm", "2c", 0, 0.5, 0.25], ["V", "2b", 0, 0, 0.5], ["V", "2d", 0, 0.5, 0.75], ["O", "8i", 0.1811, 0, 0.6652], ["O", "8i", 0.323, 0, 0.08]], "relaxed_in": "r²SCAN", "starting_structure": "a guess, made by putting other elements into another crystal's structure, with its cell estimated from like compounds, by learned potentials and a fit to DFT's volumes"}, "ground_state": {"method": "r²SCAN", "program": "dft", "energy_above_hull_meV_per_atom": 5, "magnetic_order": "ferromagnetic", "kind_of_order_is_decided_in_this_method": false}, "notes_on_the_results": {"notes": ["Because of the f moments of Cm, none of the figures below is given as a value.", "They are fitted to E = −Σ J e·e over pairs of unit vectors, so a positive J favours parallel spins. There are 3 couplings, out to 7.4 Å, which take in those of longer bonds. They have as many terms as there are energies, so nothing tests the fit. The spins are Cm 7.0 μB, by the orders' net moments. Spin–orbit coupling is left out, and the functional describes the f moments of Cm badly, so what follows may be far from the truth. One of the orders lies 0.27 meV per spin below the calculated order.", "The chief couplings in meV, each with the first atom's number of such neighbours: Cm–Cm +0.01 (8 at 6.14 Å), −0.07 (2 at 6.48 Å), −0.08 (4 at 7.38 Å).", "All of one atom's couplings add up to: Cm −0.37 meV.", "Cooled in UppASD, the model ends in a spiral with a period of about 8.1 Å, 0.40 meV per spin below this order. In that state the Cm–Cm pairs at 6.48 Å that are parallel in this order have a mean cosine of −1.00, and the Cm–Cm pairs at 7.38 Å that are parallel in this order have a mean cosine of −1.00.", "In a classical Monte Carlo (UppASD) the cooled state orders at 1.2 K, against 1.7 K in mean field. That state isn't the collinear order that was calculated. The Curie–Weiss temperature is −1.4 K for these classical spins.", "The remaining notes are on the crystal's structure and ground state.", "The magnetic order is undecided, since the lowest states are too close to rank with confidence.", "The gap depends on the order: in r²SCAN and on the same k-points, another state, with opposed spins and no net moment, has a gap that is 0.15 eV wider."]}, "run_times": {"this_property": ["r²SCAN single point, 6 runs (24 atoms, spin-polarised): from 50 s (36 k-points) to 2.8 min (30 k-points) on 4 vCPUs (Intel Xeon), summing to 11 min.", "UppASD, classical Heisenberg Monte Carlo temperature scan with the model's ground state (1 spin and 7 couplings per cell, supercells of some thousands of spins): 21 s on 16 vCPUs (AMD EPYC).", "Together these used 50 vCPU-minutes."]}}